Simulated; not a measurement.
{"formula": "CaBi2Al2O7", "space_group": "R32", "property": "Bader charges", "method": {"name": "r²SCAN, with Bader's analysis of the density", "program": "our DFT code", "known_error": "In our tests on over 100 crystals, our DFT code's and VASP's mean charges of an element differed by 0.01 e in the median, and by about 0.3 e at most, in perchlorates, where our DFT code's match a calculation with all the electrons."}, "notes": ["Sites are numbered by element in the order of the structure's list, and are given only where an element's atoms differ by 0.05 e or more.", "A Bader charge is not an oxidation state: in a salt it's usually smaller, and in an alloy it also counts how the atoms share the space.", "Our own script averages the atoms' charges, and gives any maximum of the density on a bond between two like atoms of a non-metal or metalloid to those atoms.", "The values leave out spin–orbit coupling.", "The remaining notes are on the crystal's structure and ground state.", "With spin–orbit coupling a gap in r²SCAN is usually too narrow, so it needn't be nearer the real one than the gap without."], "structure": {"cell": {"a": 5.351, "c": 22.642}, "sites": [["Ca", "3a", 0, 0, 0], ["Al", "6c", 0, 0, 0.4227], ["Bi", "6c", 0, 0, 0.2188], ["O", "3b", 0, 0, 0.5], ["O", "18f", 0.0102, 0.6483, 0.066]], "relaxed_in": "r²SCAN", "starting_structure": "a guess, made by putting other elements into a structure that a learned potential had relaxed, and scaling its cell"}, "values": {"mean_charges_e": {"Ca": 1.68, "Bi": 1.77, "Al": 2.55, "O": -1.48}, "charges_of_unlike_sites_e": {"O1": -1.68, "O2": -1.44}, "mean_basin_volumes_Å3": {"Ca": 13.0, "Al": 3.5, "Bi": 23.1, "O": 17.3}}, "ground_state": {"method": "r²SCAN", "program": "our DFT code", "energy_above_hull_meV_per_atom": 79, "magnetic_order": "none"}, "notes_on_the_results": {"notes": ["The remaining notes are on the crystal's structure and ground state.", "Without spin–orbit coupling, a wide gap in r²SCAN of an oxide of Bi is typically within about 10% of the measured edge of absorption."]}, "run_times": {"this_property": ["Our DFT code, r²SCAN single point with Bader charges (12 atoms, 196 k-points): 17 s on 4 vCPUs (AMD EPYC)."]}}